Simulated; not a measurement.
{"subject": "Diffusion of O along the Σ17 (410)[001] symmetric tilt boundary of Cu (fcc)", "series": ["Solutes and the host's own atoms diffusing along the Σ17 (410)[001] symmetric tilt boundary of Cu (fcc), in which the moving element changes", "Diffusion of O along grain boundaries of Cu (fcc), in which the boundary changes", "Diffusion of O along the Σ17 (410)[001] symmetric tilt boundary of metals, in which the host changes"], "method": "Plane-wave PAW r²SCAN, at a cutoff of 540 eV, with no spin–orbit coupling, zero-point energy, tunnelling or entropy. The periodic cell has 162 sites and one defect, 9.1 Å from its images. Its size is fixed, as are the atoms at its second boundary, 12.0 Å away. The perfect crystal's cell has 108 sites, and meshes that are about as dense. A learned potential proposed the defect's forms and the hops between them, some of several atoms at once, within about 4.5 Å of the boundary. An optimiser of ours then relaxed on r²SCAN's forces the forms that might be lowest, and the forms and saddles of the lowest routes, aiming at 0.03 eV/Å, on 4 k-points and with a Gaussian smearing of 0.25 eV. Those runs had no spin. Hops in which atoms pass from site to site in a ring round the cell were left out. Each relaxed hop was traced from end to end, in steps that move no atom by more than about 1 Å, so a short one may have no points but its ends and its top. No frequencies were calculated. Each energy is a single point on 32 k-points, with a search for lower electronic states, extrapolated from a smearing of 0.15 eV. There the program solves a few k-points and interpolates to the rest, and the search's trials take a coarser mesh. The other methods are such single points on r²SCAN's deciding structures, on 32 k-points, scaled to their own volume of Cu: PBEsol (510 eV, lengths × 0.9964) and RPBE (510 eV, lengths × 1.0269). Lengths, charges and moments are r²SCAN's. A route is a chain of hops that carries O on without end, at least partly along the named direction, and its migration barrier is its highest point over that defect's lowest form. Each activation energy counts from the lowest state in its own cell, so where the boundary binds the mover it can have a higher one than the crystal and still carry more. An activation energy adds the cost of forming that defect from the lowest state of O in the same cell, with the host's atoms taken from or given to the perfect crystal. O was made to travel only as an interstitial.", "known_errors": "In random cases without a gap, a second search, twice as hard and on another potential, changed the easiest direction's value by 0.03 eV on average (2% of the mean value), and by over 0.1 eV in 4 of 32, and the other direction's by 0.02 eV on average (1% of the mean value), and by over 0.1 eV in 3 of 32. In tests, mostly of metals' grain boundaries, a new search in a cell of about twice the area changed the easiest direction's value by 0.15 eV on average (8% of the mean value), and by over 0.1 eV in 7 of 12, and the other direction's by 0.13 eV on average (6% of the mean value), and by over 0.1 eV in 3 of 11. One ordered boundary or interface at 0 K isn't a real one, which is more disordered and has many routes.", "lab_check": "This sort missed its lab check, of activation energies in metals. Differences between guests in one metal were off by 0.41 eV, or 148% of their measured size. Differences between metals' self-diffusion were off by 0.50 eV, or 54% of their measured size. Most guests' measurements are of the triple product, which includes segregation, and were compared with the route's top over the guest in the perfect crystal. The median of three of our higher-energy boundaries stood for a polycrystal. Each was taken in its easiest direction, though a real polycrystal needs the harder ones too.", "clean_boundary": {"method": "r²SCAN", "crystal": "fcc", "sigma": 17, "disorientation_deg": 28.07, "energy_J_m2": 0.984, "excess_volume_A": 0.25, "work_of_separation_J_m2": 2.79, "roomiest_hole_radius_A": 2.03, "roomiest_hole_radius_in_the_bulk_A": 1.79, "repeat_in_coincidence_cells": 1, "found_by": "A search of 1,750 trials on interatomic potentials, ranked by the learned PET-MAD, varied the grains' slide, the boundary's number of atoms and its repeat, at the crystal's composition. r²SCAN relaxed the lowest candidates, and this is the lowest of those that ended soundly, or the simplest that ties with it."}, "in_the_perfect_crystal": [{"defect": "O on a site", "searched": {"PET-MAD": {"starts": 5, "forms": 1}, "r²SCAN": {"forms": 1}}, "forms": [{"form": "A", "O": {"neighbours_A": {"Cu": [2.0, 2.0, 2.0, 2.0]}, "next_atom_beyond_those_A": 2.66, "Voronoi_volume_A3": 10.8, "from_the_nearest_Cu_site_A": 0.98, "Bader_charge_e": -1.06}, "over_the_lowest_form_eV": {"r²SCAN": 0.0}}], "lowest_form_over_the_lowest_state_of_O_here_eV": {"r²SCAN": 0.28, "PBEsol": 0.25, "RPBE": 0.21}}, {"defect": "O as an interstitial", "searched": {"PET-MAD": {"starts": 23, "forms": 2, "paths": 8}, "r²SCAN": {"forms": 2, "paths": 1}}, "forms": [{"form": "A", "O": {"neighbours_A": {"Cu": [1.96, 1.96, 1.96, 1.97, 1.97, 1.97]}, "next_atom_beyond_those_A": 3.13, "Voronoi_volume_A3": 7.6, "Bader_charge_e": -1.17}, "over_the_lowest_form_eV": {"r²SCAN": 0.0}}, {"form": "B", "O": {"neighbours_A": {"Cu": [1.85, 1.85, 1.85, 1.85]}, "next_atom_beyond_those_A": 2.99, "Voronoi_volume_A3": 9.1, "Bader_charge_e": -1.09}, "over_the_lowest_form_eV": {"r²SCAN": 0.46}}], "lowest_form_over_the_lowest_state_of_O_here_eV": {"r²SCAN": 0.0, "PBEsol": 0.0, "RPBE": 0.0}, "main_hops": [{"hop": 1, "between_forms": ["A", "B"], "atoms_that_move_A": [["O", 1.54]], "O_at_the_top": {"neighbours_A": {"Cu": [1.84, 1.84, 1.85, 2.1]}, "next_atom_beyond_those_A": 2.49, "Voronoi_volume_A3": 8.6, "Bader_charge_e": -1.1}, "top_over_its_two_ends_eV": {"r²SCAN": [0.59, 0.14]}, "top_over_the_lowest_form_eV": {"r²SCAN": 0.59}}], "lowest_route_in_any_direction": {"hops_in_a_repeat": 2, "repeat_A": 2.53, "highest_hop": 1, "migration_barrier_eV": {"r²SCAN": 0.59, "PBEsol": 0.57, "RPBE": 0.47}}}], "at_the_boundary": [{"defect": "O on a site", "searched": {"PET-MAD": {"starts": 28, "forms": 15}, "r²SCAN": {"forms": 2}}, "forms": [{"form": "A", "O": {"height_A": 0.89, "neighbours_A": {"Cu": [1.96, 1.96, 1.97, 2.03]}, "next_atom_beyond_those_A": 2.85, "Voronoi_volume_A3": 11.3, "from_the_nearest_Cu_site_A": 1.06, "Bader_charge_e": -1.08}, "over_the_lowest_form_eV": {"r²SCAN": 0.0}}], "lowest_form_over_the_lowest_state_of_O_here_eV": {"r²SCAN": 0.39, "PBEsol": 0.35, "RPBE": 0.29}}, {"defect": "O as an interstitial", "searched": {"PET-MAD": {"starts": 81, "forms": 26, "paths": 167}, "r²SCAN": {"forms": 8, "paths": 7, "further_tops_looked_at": 11}}, "forms": [{"form": "A", "O": {"height_A": 0.23, "neighbours_A": {"Cu": [1.94, 2.02, 2.07, 2.07, 2.08, 2.16]}, "next_atom_beyond_those_A": 2.65, "Voronoi_volume_A3": 8.8, "Bader_charge_e": -1.16}, "over_the_lowest_form_eV": {"r²SCAN": 0.0}}, {"form": "B", "O": {"height_A": 1.43, "neighbours_A": {"Cu": [1.97, 2.03, 2.06, 2.06, 2.06]}, "next_atom_beyond_those_A": 2.62, "Voronoi_volume_A3": 9.3, "Bader_charge_e": -1.11}, "over_the_lowest_form_eV": {"r²SCAN": 0.32}}, {"form": "C", "O": {"height_A": 0.93, "neighbours_A": {"Cu": [1.9, 1.9, 1.96, 2.12, 2.22]}, "next_atom_beyond_those_A": 2.68, "Voronoi_volume_A3": 9.7, "Bader_charge_e": -1.11}, "over_the_lowest_form_eV": {"r²SCAN": 0.39}}, {"form": "D", "O": {"height_A": 1.21, "neighbours_A": {"Cu": [1.92, 1.94, 1.96, 1.98]}, "next_atom_beyond_those_A": 2.6, "Voronoi_volume_A3": 9.9, "Bader_charge_e": -1.09}, "over_the_lowest_form_eV": {"r²SCAN": 0.39}}, {"form": "E", "O": {"height_A": 0.84, "neighbours_A": {"Cu": [1.98, 2.01, 2.05, 2.1, 2.2]}, "next_atom_beyond_those_A": 2.85, "Voronoi_volume_A3": 10.6, "Bader_charge_e": -1.08}, "host_atoms_well_off_their_sites": 1, "over_the_lowest_form_eV": {"r²SCAN": 0.5}}, {"form": "F", "O": {"height_A": 1.64, "neighbours_A": {"Cu": [2.01, 2.01, 2.03, 2.03, 2.17, 2.28]}, "next_atom_beyond_those_A": 2.66, "Voronoi_volume_A3": 8.9, "Bader_charge_e": -1.12}, "host_atoms_well_off_their_sites": 1, "over_the_lowest_form_eV": {"r²SCAN": 0.95}}, {"form": "G", "O": {"height_A": 1.76, "neighbours_A": {"Cu": [2.0, 2.04, 2.07, 2.07, 2.09]}, "next_atom_beyond_those_A": 2.56, "Voronoi_volume_A3": 9.7, "Bader_charge_e": -1.09}, "host_atoms_well_off_their_sites": 3, "over_the_lowest_form_eV": {"r²SCAN": 0.99}}, {"form": "H", "O": {"height_A": 1.7, "neighbours_A": {"Cu": [1.96, 2.02, 2.02, 2.04]}, "next_atom_beyond_those_A": 2.25, "Voronoi_volume_A3": 9.4, "Bader_charge_e": -1.1}, "host_atoms_well_off_their_sites": 2, "over_the_lowest_form_eV": {"r²SCAN": 1.0}}], "lowest_form_over_the_lowest_state_of_O_here_eV": {"r²SCAN": 0.0, "PBEsol": 0.0, "RPBE": 0.0}, "main_hops": [{"hop": 1, "between_forms": ["B", "D"], "atoms_that_move_A": [["O", 0.77]], "O_at_the_top": {"height_A": 1.29, "neighbours_A": {"Cu": [1.93, 1.95, 1.99, 2.05]}, "next_atom_beyond_those_A": 2.39, "Voronoi_volume_A3": 9.6, "Bader_charge_e": -1.1}, "top_over_its_two_ends_eV": {"r²SCAN": [0.08, 0.0]}, "top_over_the_lowest_form_eV": {"r²SCAN": 0.4}}, {"hop": 2, "between_forms": ["A", "D"], "atoms_that_move_A": [["O", 1.58]], "O_at_the_top": {"height_A": 1.03, "neighbours_A": {"Cu": [1.9, 1.91, 1.95]}, "next_atom_beyond_those_A": 2.18, "Voronoi_volume_A3": 9.8, "Bader_charge_e": -1.11}, "top_over_its_two_ends_eV": {"r²SCAN": [0.43, 0.04]}, "top_over_the_lowest_form_eV": {"r²SCAN": 0.43}}, {"hop": 3, "between_forms": ["H", "E"], "atoms_that_move_A": [["Cu", 1.8], ["O", 1.17]], "O_at_the_top": {"height_A": 1.22, "neighbours_A": {"Cu": [1.93, 1.95, 2.08, 2.18, 2.38]}, "next_atom_beyond_those_A": 2.61, "Voronoi_volume_A3": 10.0, "Bader_charge_e": -1.09}, "top_over_its_two_ends_eV": {"r²SCAN": [0.14, 0.64]}, "top_over_the_lowest_form_eV": {"r²SCAN": 1.14}}, {"hop": 4, "between_forms": ["G", "F"], "atoms_that_move_A": [["Cu", 1.64], ["Cu", 1.24], ["O", 1.02]], "O_at_the_top": {"height_A": 1.76, "neighbours_A": {"Cu": [2.0, 2.03, 2.08, 2.1, 2.1]}, "next_atom_beyond_those_A": 2.56, "Voronoi_volume_A3": 9.7, "Bader_charge_e": -1.08}, "top_over_its_two_ends_eV": {"r²SCAN": [0.19, 0.23]}, "top_over_the_lowest_form_eV": {"r²SCAN": 1.17}}, {"hop": 5, "between_forms": ["G", "H"], "atoms_that_move_A": [["O", 2.37], ["Cu", 0.9]], "O_at_the_top": {"height_A": 1.72, "neighbours_A": {"Cu": [1.88, 1.89, 1.95, 1.98]}, "next_atom_beyond_those_A": 2.68, "Voronoi_volume_A3": 10.6, "Bader_charge_e": -1.09}, "top_over_its_two_ends_eV": {"r²SCAN": [0.26, 0.24]}, "top_over_the_lowest_form_eV": {"r²SCAN": 1.24}}, {"hop": 6, "between_forms": ["F", "C"], "atoms_that_move_A": [["O", 2.51], ["Cu", 1.01]], "O_at_the_top": {"height_A": 1.23, "neighbours_A": {"Cu": [1.82, 1.83, 1.91, 2.2]}, "next_atom_beyond_those_A": 2.65, "Voronoi_volume_A3": 9.9, "Bader_charge_e": -1.1}, "top_over_its_two_ends_eV": {"r²SCAN": [0.38, 0.94]}, "top_over_the_lowest_form_eV": {"r²SCAN": 1.33}}], "lowest_route_along_[001]": {"hops_in_a_repeat": 4, "repeat_A": {"[001]": 3.58, "[1-40]": 0.0}, "highest_hop": 2, "migration_barrier_eV": {"r²SCAN": 0.43, "PBEsol": 0.38, "RPBE": 0.33}}, "lowest_route_along_[1-40]": {"hops_in_a_repeat": 5, "repeat_A": {"[001]": 1.79, "[1-40]": 7.37}, "highest_hop": 6, "migration_barrier_eV": {"r²SCAN": 1.33, "PBEsol": 1.31, "RPBE": 1.06}}}], "result": {"in the perfect crystal": {"carried_in_r²SCAN_by": "O as an interstitial", "activation_energy_eV": {"r²SCAN": 0.59, "PBEsol": 0.57, "RPBE": 0.47}}, "along [001]": {"carried_in_r²SCAN_by": "O as an interstitial", "activation_energy_eV": {"r²SCAN": 0.43, "PBEsol": 0.38, "RPBE": 0.33}}, "along [1-40]": {"carried_in_r²SCAN_by": "O as an interstitial", "activation_energy_eV": {"r²SCAN": 1.33, "PBEsol": 1.31, "RPBE": 1.06}}, "segregation_energy_eV_negative_if_bound": {"r²SCAN": -1.31, "PBEsol": -1.28, "RPBE": -1.1}, "easiest_top_over_the_lowest_state_in_the_perfect_crystal_eV": {"r²SCAN": -0.88, "PBEsol": -0.9, "RPBE": -0.77}, "easiest_direction_less_the_perfect_crystal_eV": {"r²SCAN": -0.17, "PBEsol": -0.19, "RPBE": -0.14}, "agreement": "The methods agree on the sign. In r²SCAN, PBEsol and RPBE the activation energy is lower along the boundary. They span 0.05 eV, or 26% of the largest.", "with_the_segregation_energy_counted": {"about": "That difference plus the segregation energy is the change in the activation energy of the flux of O, while it's dilute and in equilibrium with the perfect crystal. A strongly bound one soon fills its sites, and then gains less.", "easiest_direction_less_the_perfect_crystal_eV": {"r²SCAN": -1.48, "PBEsol": -1.47, "RPBE": -1.24}, "agreement": "The methods agree on the sign. In r²SCAN, PBEsol and RPBE that flux has a lower activation energy along the boundary. They span 0.24 eV, or 16% of the largest."}, "log10_rates": {"about": "The common logarithm of (kT/h) exp(−E/kT), per second, with that activation energy as E. The prefactor is assumed, and entropies and correlation are left out, so it may be off by a few powers of ten.", "at_100_C": {"easiest direction": {"r²SCAN": 7.1, "PBEsol": 7.8, "RPBE": 8.4, "spread": 1.3}, "perfect crystal": {"r²SCAN": 4.9, "PBEsol": 5.2, "RPBE": 6.5, "spread": 1.6}}, "at_400_C": {"easiest direction": {"r²SCAN": 9.9, "PBEsol": 10.3, "RPBE": 10.7, "spread": 0.8}, "perfect crystal": {"r²SCAN": 8.7, "PBEsol": 8.9, "RPBE": 9.6, "spread": 0.9}}}}, "structures": {"of": "O as an interstitial, at the boundary, relaxed in r²SCAN", "cell_A": [[5.3635, -7.3714, 0.0], [5.3635, 7.3714, 0.0], [0.0, 0.0, 23.923]], "boundary_at_z_A": 11.96, "symbols": "Cu Cu Cu Cu Cu Cu Cu Cu Cu Cu Cu Cu Cu Cu Cu Cu Cu Cu Cu Cu Cu Cu Cu Cu Cu Cu Cu Cu Cu Cu Cu Cu Cu Cu Cu Cu Cu Cu Cu Cu Cu Cu Cu Cu Cu Cu Cu Cu Cu Cu Cu Cu Cu Cu Cu Cu Cu Cu Cu Cu Cu Cu Cu Cu Cu Cu Cu Cu Cu Cu Cu Cu Cu Cu Cu Cu Cu Cu Cu Cu Cu Cu Cu Cu Cu Cu Cu Cu Cu Cu Cu Cu Cu Cu Cu Cu Cu Cu Cu Cu Cu Cu Cu Cu Cu Cu Cu Cu Cu Cu Cu Cu Cu Cu Cu Cu Cu Cu Cu Cu Cu Cu Cu Cu Cu Cu Cu Cu Cu Cu Cu Cu Cu Cu Cu Cu Cu Cu Cu Cu Cu Cu Cu Cu Cu Cu Cu Cu Cu Cu Cu Cu Cu Cu Cu Cu Cu Cu Cu Cu Cu Cu O", "lowest_form_A": [[1.79, 3.15, 0.0], [0.0, 5.0, 0.0], [1.79, 6.81, 0.0], [0.0, 1.58, 1.15], [0.0, 7.17, 1.53], [1.79, 5.32, 1.85], [1.79, 5.32, 22.07], [0.0, 7.17, 22.39], [0.0, 1.58, 22.77], [5.36, 3.15, 0.0], [3.58, 5.0, 0.0], [5.36, 6.81, 0.0], [3.58, 1.58, 1.15], [3.58, 7.17, 1.53], [5.36, 5.32, 1.85], [5.36, 5.32, 22.07], [3.58, 7.17, 22.39], [3.58, 1.58, 22.77], [8.94, 3.15, 0.0], [7.15, 5.0, 0.0], [8.94, 6.81, 0.0], [7.15, 1.58, 1.15], [7.15, 7.17, 1.53], [8.94, 5.32, 1.85], [8.94, 5.32, 22.07], [7.15, 7.17, 22.39], [7.15, 1.58, 22.77], [0.0, 3.71, 2.19], [1.79, 2.0, 2.73], [0.0, 0.19, 3.2], [0.0, 5.81, 3.6], [1.79, 4.11, 4.01], [0.0, 2.39, 4.42], [1.79, 0.64, 4.88], [1.79, 6.26, 5.33], [0.0, 4.53, 5.76], [1.8, 2.81, 6.16], [0.01, 1.08, 6.58], [0.0, 6.7, 7.05], [1.79, 4.95, 7.48], [0.03, 3.23, 7.9], [1.8, 1.52, 8.32], [1.79, 7.16, 8.73], [0.04, 5.34, 9.22], [1.84, 3.64, 9.74], [0.03, 2.02, 10.07], [1.79, 0.16, 10.42], [1.88, 5.79, 10.79], [0.22, 4.16, 11.67], [1.83, 2.33, 11.96], [0.02, 0.55, 11.96], [1.75, 5.78, 13.11], [1.79, 0.24, 13.52], [0.0, 2.01, 13.84], [1.77, 3.65, 14.16], [0.02, 5.4, 14.78], [1.81, 7.17, 15.18], [1.78, 1.56, 15.61], [0.01, 3.25, 16.0], [1.81, 4.96, 16.42], [0.02, 6.74, 16.9], [-0.01, 1.1, 17.33], [1.79, 2.83, 17.76], [0.01, 4.55, 18.16], [1.8, 6.27, 18.59], [1.78, 0.66, 19.05], [-0.0, 2.41, 19.5], [1.79, 4.12, 19.91], [0.0, 5.82, 20.32], [-0.0, 0.19, 20.73], [1.79, 2.01, 21.2], [-0.0, 3.71, 21.73], [3.58, 3.71, 2.19], [5.36, 2.0, 2.73], [3.58, 0.18, 3.2], [3.58, 5.82, 3.6], [5.36, 4.11, 4.01], [3.58, 2.39, 4.43], [5.36, 0.64, 4.88], [5.37, 6.26, 5.33], [3.58, 4.53, 5.76], [5.36, 2.81, 6.16], [3.58, 1.07, 6.6], [3.58, 6.72, 7.02], [5.37, 4.95, 7.48], [3.58, 3.23, 7.92], [5.36, 1.52, 8.32], [5.37, 7.16, 8.73], [3.58, 5.38, 9.14], [5.32, 3.64, 9.74], [3.58, 1.99, 10.07], [5.38, 0.16, 10.42], [5.28, 5.79, 10.79], [3.58, 4.21, 12.08], [5.33, 2.33, 11.96], [3.58, 0.56, 11.96], [5.42, 5.78, 13.11], [5.37, 0.23, 13.52], [3.58, 2.05, 13.82], [5.39, 3.65, 14.16], [3.58, 5.35, 14.67], [5.36, 7.17, 15.18], [5.38, 1.56, 15.61], [3.58, 3.24, 16.0], [5.35, 4.96, 16.42], [3.58, 6.72, 16.86], [3.58, 1.11, 17.35], [5.37, 2.83, 17.76], [3.58, 4.54, 18.16], [5.36, 6.27, 18.59], [5.37, 0.66, 19.05], [3.58, 2.41, 19.51], [5.37, 4.12, 19.91], [3.58, 5.82, 20.32], [3.58, 0.19, 20.73], [5.37, 2.01, 21.2], [3.58, 3.71, 21.74], [7.15, 3.71, 2.19], [8.94, 2.0, 2.73], [7.15, 0.19, 3.2], [7.15, 5.81, 3.6], [8.94, 4.11, 4.01], [7.15, 2.4, 4.42], [8.94, 0.65, 4.87], [8.94, 6.26, 5.34], [7.16, 4.53, 5.76], [8.94, 2.81, 6.16], [7.15, 1.08, 6.58], [7.16, 6.7, 7.05], [8.94, 4.96, 7.5], [7.13, 3.23, 7.9], [8.94, 1.52, 8.31], [8.94, 7.13, 8.75], [7.13, 5.34, 9.21], [8.94, 3.62, 9.62], [7.13, 2.02, 10.07], [8.95, 0.22, 10.41], [8.94, 5.79, 10.79], [6.95, 4.15, 11.64], [8.95, 2.27, 11.94], [7.14, 0.55, 11.96], [8.94, 5.91, 13.24], [8.95, 0.18, 13.48], [7.16, 2.01, 13.84], [8.94, 3.67, 14.26], [7.14, 5.4, 14.78], [8.94, 7.22, 15.23], [8.95, 1.54, 15.58], [7.16, 3.25, 16.0], [8.95, 4.99, 16.43], [7.14, 6.74, 16.9], [7.17, 1.1, 17.33], [8.94, 2.83, 17.75], [7.15, 4.55, 18.16], [8.94, 6.28, 18.59], [8.94, 0.65, 19.04], [7.16, 2.41, 19.5], [8.94, 4.12, 19.9], [7.15, 5.82, 20.32], [7.16, 0.19, 20.73], [8.94, 2.01, 21.2], [7.15, 3.71, 21.73], [3.59, -3.1, 12.19]], "top_of_the_easiest_route_A": [[1.79, 3.15, 0.0], [0.0, 5.0, 0.0], [1.79, 6.81, 0.0], [0.0, 1.58, 1.15], [0.0, 7.17, 1.53], [1.79, 5.32, 1.85], [1.79, 5.32, 22.07], [0.0, 7.17, 22.39], [0.0, 1.58, 22.77], [5.36, 3.15, 0.0], [3.58, 5.0, 0.0], [5.36, 6.81, 0.0], [3.58, 1.58, 1.15], [3.58, 7.17, 1.53], [5.36, 5.32, 1.85], [5.36, 5.32, 22.07], [3.58, 7.17, 22.39], [3.58, 1.58, 22.77], [8.94, 3.15, 0.0], [7.15, 5.0, 0.0], [8.94, 6.81, 0.0], [7.15, 1.58, 1.15], [7.15, 7.17, 1.53], [8.94, 5.32, 1.85], [8.94, 5.32, 22.07], [7.15, 7.17, 22.39], [7.15, 1.58, 22.77], [0.0, 3.71, 2.18], [1.79, 2.01, 2.72], [0.01, 0.2, 3.19], [0.01, 5.82, 3.6], [1.8, 4.12, 4.01], [0.01, 2.41, 4.42], [1.8, 0.66, 4.88], [1.8, 6.28, 5.32], [0.02, 4.55, 5.76], [1.81, 2.83, 6.16], [0.02, 1.11, 6.58], [0.02, 6.73, 7.04], [1.82, 4.98, 7.47], [0.04, 3.26, 7.9], [1.82, 1.54, 8.32], [1.82, 7.21, 8.72], [0.06, 5.39, 9.18], [1.89, 3.67, 9.69], [0.05, 2.04, 10.06], [1.79, 0.2, 10.42], [1.94, 5.84, 10.75], [0.23, 4.22, 11.4], [1.85, 2.36, 11.96], [0.01, 0.61, 11.96], [1.84, 5.76, 13.08], [1.78, 0.23, 13.51], [0.02, 2.0, 13.9], [1.87, 3.63, 14.2], [0.0, 5.32, 14.69], [1.78, 7.11, 15.16], [1.8, 1.54, 15.61], [0.01, 3.22, 16.05], [1.79, 4.93, 16.4], [-0.0, 6.68, 16.86], [-0.0, 1.08, 17.35], [1.8, 2.8, 17.77], [0.0, 4.53, 18.17], [1.78, 6.25, 18.59], [1.79, 0.64, 19.06], [-0.0, 2.39, 19.5], [1.78, 4.11, 19.92], [0.0, 5.81, 20.32], [-0.01, 0.19, 20.73], [1.78, 2.0, 21.2], [-0.0, 3.71, 21.74], [3.58, 3.71, 2.19], [5.36, 2.01, 2.72], [3.58, 0.19, 3.19], [3.58, 5.82, 3.6], [5.37, 4.12, 4.01], [3.58, 2.41, 4.42], [5.37, 0.65, 4.87], [5.38, 6.28, 5.33], [3.6, 4.55, 5.75], [5.38, 2.82, 6.16], [3.6, 1.1, 6.58], [3.6, 6.75, 7.01], [5.39, 4.97, 7.48], [3.61, 3.25, 7.9], [5.38, 1.55, 8.33], [5.38, 7.2, 8.71], [3.62, 5.42, 9.11], [5.33, 3.67, 9.75], [3.6, 2.0, 10.09], [5.4, 0.18, 10.43], [5.29, 5.84, 10.78], [3.63, 4.2, 12.04], [5.37, 2.32, 11.96], [3.58, 0.53, 11.95], [5.44, 5.79, 13.1], [5.36, 0.16, 13.48], [3.61, 2.01, 13.82], [5.39, 3.65, 14.16], [3.61, 5.35, 14.69], [5.36, 7.16, 15.2], [5.35, 1.5, 15.59], [3.6, 3.22, 16.01], [5.34, 4.96, 16.45], [3.56, 6.69, 16.88], [3.58, 1.07, 17.33], [5.35, 2.8, 17.77], [3.56, 4.53, 18.17], [5.35, 6.26, 18.6], [5.36, 0.63, 19.04], [3.58, 2.39, 19.51], [5.36, 4.11, 19.92], [3.57, 5.81, 20.32], [3.58, 0.18, 20.73], [5.37, 2.0, 21.2], [3.57, 3.71, 21.74], [7.16, 3.71, 2.18], [8.94, 2.01, 2.72], [7.16, 0.2, 3.19], [7.16, 5.82, 3.6], [8.95, 4.12, 4.01], [7.16, 2.41, 4.41], [8.95, 0.66, 4.87], [8.95, 6.27, 5.34], [7.17, 4.55, 5.76], [8.95, 2.84, 6.16], [7.16, 1.11, 6.57], [7.17, 6.72, 7.05], [8.96, 4.97, 7.51], [7.16, 3.25, 7.91], [8.96, 1.57, 8.3], [8.96, 7.18, 8.73], [7.13, 5.36, 9.22], [8.96, 3.66, 9.7], [7.15, 2.07, 10.1], [8.97, 0.29, 10.4], [8.95, 5.81, 10.74], [7.0, 4.23, 11.67], [8.92, 2.42, 11.97], [7.19, 0.56, 11.96], [8.73, 5.78, 13.1], [8.96, 0.2, 13.5], [7.12, 1.97, 13.85], [8.79, 3.58, 14.4], [7.1, 5.39, 14.82], [8.94, 7.14, 15.17], [8.91, 1.49, 15.63], [7.1, 3.21, 16.05], [8.93, 4.96, 16.46], [7.15, 6.72, 16.91], [7.13, 1.05, 17.33], [8.93, 2.81, 17.76], [7.14, 4.54, 18.18], [8.94, 6.26, 18.6], [8.93, 0.64, 19.04], [7.15, 2.39, 19.5], [8.93, 4.11, 19.91], [7.15, 5.81, 20.32], [7.15, 0.18, 20.73], [8.94, 2.0, 21.2], [7.15, 3.71, 21.74], [4.54, -3.15, 12.99]]}, "run_times": ["search for forms and paths on the learned potential PET-MAD, 12 runs (108 to 163 atoms): 2 to 356 s each on 8 vCPUs (AMD EPYC, Intel Xeon).", "search for forms and paths on the learned potential PET-MAD (163 atoms): 2,541 s on 16 vCPUs (AMD EPYC).", "force constants on the learned potential PET-MAD, from which DFT's optimiser starts, 11 runs (162 to 163 atoms): 57 to 159 s each on 8 vCPUs (AMD EPYC).", "r²SCAN relaxations of forms, paths and saddles in the DFT code, 11 runs (162 to 163 atoms): 11 to 49 s each on one H100.", "r²SCAN single point, with a search for lower electronic states, in the DFT code, 3 runs (108 to 162 atoms): 441 to 1,398 s each on 16 vCPUs (AMD EPYC).", "PBEsol stresses of the perfect crystal, for its lattice, in the DFT code (1 atoms): 4 s on 16 vCPUs (AMD EPYC).", "PBEsol single point, with a search for lower electronic states, in the DFT code, 3 runs (108 to 162 atoms): 281 to 987 s each on 16 vCPUs (AMD EPYC, AMD EPYC 9755, Intel Xeon).", "RPBE stresses of the perfect crystal, for its lattice, in the DFT code (1 atoms): 5 s on 16 vCPUs (AMD EPYC).", "RPBE single point, with a search for lower electronic states, in the DFT code, 3 runs (108 to 162 atoms): 298 to 1,013 s each on 16 vCPUs (AMD EPYC, AMD EPYC 9755).", "r²SCAN relaxations of forms, paths and saddles in the DFT code, 2 runs (163 atoms): 777 to 1,353 s each on 16 vCPUs (AMD EPYC, Intel Xeon).", "r²SCAN single point, with a search for lower electronic states, in the DFT code, 18 runs (108 to 163 atoms): 37 to 79 s each on one H100.", "PBEsol single point, with a search for lower electronic states, in the DFT code, 7 runs (108 to 163 atoms): 23 to 39 s each on one H100.", "RPBE single point, with a search for lower electronic states, in the DFT code, 7 runs (108 to 163 atoms): 26 to 46 s each on one H100.", "r²SCAN relaxations of forms, paths and saddles in the DFT code, 4 runs (108 to 109 atoms): 211 to 590 s each on 8 vCPUs (AMD EPYC, Intel Xeon)."]}